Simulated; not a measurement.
{"formula": "Sr6Al7O16F", "space_group": "I-42d", "property": "effective masses", "method": {"name": "r²SCAN without spin–orbit coupling or phonons, as the bare bands' conductivity masses, averaged over each edge's carriers at 300 K", "program": "The DFT code and BoltzTraP2 26.3.1", "known_error": "We have no test on bands as narrow as its holes', whose masses depend strongly on the functional, and whose real carriers often hop as small polarons, while in our tests the electrons' masses of 12 semiconductors were 8% off HSE06's."}, "notes": ["A carrier's mass is the harmonic mean over directions.", "The distance to the next band is the least at one k-point, among the states within 0.1 eV of the edge.", "A density-of-states mass gives the effective density of states at 300 K, and can lie under the conductivity mass where a band isn't parabolic.", "The remaining notes are on the crystal's structure and ground state.", "The gap in r²SCAN is typically 20 to 30% too narrow, by our tests."], "structure": {"cell": {"a": 12.376, "c": 12.187}, "sites": [["Sr", "8c", 0, 0, 0.2993], ["Sr", "8d", 0.1057, 0.25, 0.125], ["Sr", "8d", 0.6403, 0.25, 0.125], ["Al", "4a", 0, 0, 0], ["Al", "8d", 0.3731, 0.25, 0.125], ["Al", "16e", 0.0163, 0.7301, 0.392], ["O", "16e", 0.0378, 0.2021, 0.7262], ["O", "16e", 0.048, 0.6021, 0.3373], ["O", "16e", 0.0669, 0.1907, 0.3119], ["O", "16e", 0.1474, 0.7153, 0.8309], ["F", "4b", 0, 0, 0.5]], "relaxed_in": "r²SCAN", "starting_structure": "a guess, made by putting other elements into another crystal's structure, and relaxing or resizing it with learned potentials"}, "values": {"electron_mass_mₑ": 0.55, "electron_masses_by_direction_mₑ": {"in the ab plane": 0.54, "along c": 0.58}, "electron_density_of_states_mass_mₑ": 0.54, "effective_density_of_conduction_states_at_300_K_per_cm3": 1e+19, "conduction_bottom_at": "Γ", "distance_to_the_next_conduction_band_eV": 1.06, "hole_mass_mₑ": 28, "hole_masses_by_direction_mₑ": {"in the ab plane": 24, "along c": 44}, "hole_density_of_states_mass_mₑ": 18, "effective_density_of_valence_states_at_300_K_per_cm3": 1.9e+21, "valence_top_at": "Γ", "distance_to_the_next_valence_band_eV": 0.0}, "ground_state": {"method": "r²SCAN", "program": "dft", "energy_above_hull_meV_per_atom": 1, "magnetic_order": "none"}, "notes_on_the_results": {"notes": ["Two bands meet at the valence top, to within 5 meV."]}, "run_times": {"this_property": ["r²SCAN single point with band energies, 6 runs (60 atoms, 16 k-points): from 16 s (bands at 1 k-point) to 6.0 min (bands at 320 k-points) on 16 vCPUs (AMD EPYC), summing to 16 min.", "BoltzTraP2, band interpolation and Boltzmann transport (60 atoms, 17 bands, 127 irreducible k-points): 3 s on 4 vCPUs (AMD EPYC).", "Together these used 4.2 vCPU-hours."]}}